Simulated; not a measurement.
{"formula": "Ac3Ga5SnO14", "space_group": "P321", "property": "Bader charges", "method": {"name": "r²SCAN, with Bader's analysis of the density", "program": "our DFT code", "known_error": "In our tests on over 100 crystals, our DFT code's and VASP's mean charges of an element differed by 0.01 e in the median, and by about 0.3 e at most, in perchlorates, where our DFT code's match a calculation with all the electrons."}, "notes": ["Sites are numbered by element in the order of the structure's list, and are given only where an element's atoms differ by 0.05 e or more.", "A Bader charge is not an oxidation state: in a salt it's usually smaller, and in an alloy it also counts how the atoms share the space.", "Our own script averages the atoms' charges, and gives any maximum of the density on a bond between two like atoms of a non-metal or metalloid to those atoms.", "The values leave out spin–orbit coupling.", "The remaining notes are on the crystal's structure and ground state.", "The gap in r²SCAN is typically 20 to 30% too narrow, by our tests."], "structure": {"cell": {"a": 8.441, "c": 5.209}, "sites": [["Ga", "2d", "1/3", "2/3", 0.0259], ["Ga", "3e", 0.244, 0, 0], ["Ac", "3f", 0.5716, 0, 0.5], ["Sn", "1b", 0, 0, 0.5], ["O", "2d", "1/3", "2/3", 0.6791], ["O", "6g", 0.0892, 0.8646, 0.7381], ["O", "6g", 0.1542, 0.4571, 0.1842]], "relaxed_in": "r²SCAN", "starting_structure": "a guess, made by putting other elements into another crystal's structure, and relaxing or resizing it with learned potentials"}, "values": {"mean_charges_e": {"Ga": 1.91, "Ac": 2.36, "Sn": 2.57, "O": -1.37}, "charges_of_unlike_sites_e": {"Ga1": 1.87, "Ga2": 1.95}, "mean_basin_volumes_Å3": {"Ga": 8.6, "Ac": 22.0, "Sn": 9.8, "O": 14.5}}, "ground_state": {"method": "r²SCAN", "program": "our DFT code", "energy_above_hull_meV_per_atom": 0, "magnetic_order": "none"}, "run_times": {"this_property": ["Our DFT code, r²SCAN single point with Bader charges (23 atoms, 175 k-points): 16 s on 16 vCPUs (AMD EPYC)."]}}